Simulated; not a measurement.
{"material": "amorphous La₅₈Si₃₆Y₆ oxide", "family": "silicate, aluminate and oxynitride glasses", "design": {"Al": 0, "Mg": 0, "Sr": 0, "La": 58, "Y": 6, "Sc": 0, "Ta": 0, "Ti": 0, "nitrogen": 0}, "nominal_atomic_percent": {"La": 21.64, "Si": 13.43, "Y": 2.24, "O": 62.69}, "method": "One small cell of this glass, which a learned potential quenched from the melt. r²SCAN in the DFT code relaxed the atoms without spin, in a cell whose volume the potential had set, and HSE06 was run on the result. A gap lies between a cell's highest filled and lowest empty levels at Γ, so tail and defect states count. The formation energy is from the elements' crystals and O₂ and N₂ molecules, with no correction. The quench is many orders of magnitude faster than any real melt's, and the glass has no hydrogen or pores, so a deposited film may be denser or lighter. This composition may crystallise or unmix when it is really melted.", "check_against_measurements": "None of these values has been checked against measurements.", "atoms_in_the_cell": {"La": 17, "O": 49, "Si": 11, "Y": 1}, "shows_crystalline_order": false, "formation_energy_ev_per_atom": -3.445, "r2scan_gap_ev": 4.543, "hse06_gap_ev": 5.648, "relaxation": {"converged": true, "steps": 7, "energy_change_ev": -0.11, "largest_force_left_ev_per_angstrom": 0.033}, "structure_from_the_learned_potential": {"cubic_cell_side_angstrom": 10.554, "positions_angstrom": {"La": [[5.392, 0.557, 2.164], [1.355, 7.084, 5.302], [7.845, 4.761, 10.539], [5.538, 7.677, 4.398], [9.052, 6.727, 3.231], [4.192, 2.977, 7.319], [1.408, 3.34, 10.288], [4.061, 6.536, 0.933], [7.518, 3.764, 5.124], [8.379, 7.072, 6.783], [3.872, 3.85, 3.634], [6.457, 0.226, 8.861], [0.586, 3.611, 5.921], [2.954, 10.21, 9.638], [9.261, 10.414, 4.314], [2.618, 0.253, 5.649], [10.43, 7.393, 9.92]], "O": [[8.392, 4.098, 2.597], [2.336, 5.108, 6.922], [0.091, 9.08, 1.489], [9.086, 0.86, 8.5], [5.321, 2.829, 1.503], [3.096, 0.903, 7.754], [7.99, 7.098, 0.975], [7.333, 6.218, 4.66], [7.752, 8.848, 2.899], [0.506, 2.673, 8.135], [1.05, 0.486, 3.657], [8.644, 3.198, 7.226], [2.691, 2.563, 5.516], [9.069, 1.434, 2.13], [4.596, 6.069, 3.113], [1.308, 1.182, 0.916], [5.299, 3.848, 5.455], [0.188, 10.502, 6.523], [2.509, 4.677, 1.561], [3.714, 6.789, 8.462], [0.113, 5.91, 1.604], [6.953, 1.33, 4.262], [2.185, 8.006, 0.376], [6.237, 2.654, 9.455], [1.166, 7.359, 7.768], [9.342, 2.893, 10.008], [3.658, 3.086, 9.801], [5.795, 1.154, 6.702], [1.627, 5.544, 9.532], [5.469, 4.91, 10.515], [1.879, 7.704, 3.083], [5.891, 7.203, 6.85], [4.781, 9.132, 8.367], [8.827, 6.021, 8.961], [5.635, 8.424, 1.49], [3.563, 8.139, 6.112], [9.596, 2.562, 4.378], [9.904, 5.554, 5.601], [7.285, 9.689, 5.718], [0.359, 3.41, 2.191], [4.909, 0.385, 10.521], [9.085, 8.875, 8.09], [4.92, 10.248, 4.559], [0.497, 9.98, 9.263], [2.697, 9.908, 1.942], [9.905, 8.208, 4.817], [3.274, 1.659, 2.789], [1.512, 5.006, 3.937], [7.756, 9.755, 0.363]], "Si": [[6.234, 0.333, 5.358], [5.129, 3.272, 10.502], [1.64, 8.624, 1.803], [7.264, 8.525, 1.351], [1.117, 4.899, 2.369], [2.209, 6.161, 8.158], [9.458, 2.507, 8.415], [10.081, 10.14, 7.943], [9.453, 2.869, 2.774], [4.521, 7.832, 7.432], [1.983, 0.804, 2.372]], "Y": [[9.742, 0.32, 0.437]]}}, "structure_relaxed_by_dft": {"cubic_cell_side_angstrom": 10.554, "positions_angstrom": {"La": [[5.372, 0.577, 2.145], [1.332, 7.095, 5.324], [7.894, 4.732, 0.027], [5.554, 7.687, 4.395], [9.081, 6.748, 3.225], [4.17, 3.007, 7.299], [1.442, 3.334, 10.291], [4.104, 6.547, 0.927], [7.501, 3.772, 5.122], [8.382, 7.045, 6.789], [3.859, 3.86, 3.635], [6.453, 0.229, 8.82], [0.563, 3.618, 5.936], [2.953, 10.151, 9.617], [9.239, 10.414, 4.343], [2.654, 0.252, 5.631], [10.428, 7.373, 9.905]], "O": [[8.406, 4.097, 2.604], [2.321, 5.106, 6.921], [0.058, 9.075, 1.465], [9.069, 0.826, 8.478], [5.319, 2.856, 1.514], [3.105, 0.888, 7.747], [7.972, 7.113, 0.984], [7.357, 6.235, 4.643], [7.753, 8.874, 2.913], [0.53, 2.639, 8.15], [1.037, 0.467, 3.642], [8.681, 3.175, 7.229], [2.733, 2.569, 5.493], [9.065, 1.44, 2.142], [4.541, 6.095, 3.11], [1.283, 1.173, 0.915], [5.297, 3.91, 5.443], [0.198, 10.488, 6.52], [2.517, 4.689, 1.558], [3.737, 6.741, 8.456], [0.096, 5.869, 1.551], [6.903, 1.387, 4.244], [2.171, 7.959, 0.401], [6.285, 2.668, 9.49], [1.202, 7.372, 7.779], [9.363, 2.82, 10.017], [3.695, 3.134, 9.798], [5.752, 1.207, 6.686], [1.609, 5.529, 9.513], [5.533, 4.926, 10.531], [1.774, 7.732, 3.105], [5.908, 7.188, 6.845], [4.799, 9.091, 8.38], [8.854, 5.968, 8.975], [5.632, 8.437, 1.514], [3.575, 8.129, 6.124], [9.597, 2.581, 4.389], [9.903, 5.566, 5.643], [7.288, 9.789, 5.761], [0.364, 3.393, 2.18], [4.897, 0.396, 10.482], [9.136, 8.827, 8.089], [4.928, 10.258, 4.555], [0.509, 9.996, 9.256], [2.679, 9.887, 1.921], [9.848, 8.209, 4.894], [3.254, 1.647, 2.777], [1.467, 5.015, 3.92], [7.722, 9.775, 0.372]], "Si": [[6.214, 0.389, 5.351], [5.161, 3.296, 10.507], [1.599, 8.613, 1.795], [7.261, 8.539, 1.369], [1.112, 4.891, 2.344], [2.217, 6.152, 8.16], [9.486, 2.467, 8.417], [10.096, 10.118, 7.939], [9.46, 2.868, 2.787], [4.536, 7.8, 7.432], [1.967, 0.779, 2.36]], "Y": [[9.726, 0.356, 0.414]]}}, "run_times": ["a learned potential's quench at 7 K/ps in LAMMPS, 4 melts to a run, 4 runs (402 atoms): 3,413 to 3,513 s each on 4 vCPUs (AMD EPYC).", "a learned potential's quench of 6 small cells in LAMMPS (83 atoms): 247 s on 4 vCPUs (AMD EPYC).", "r²SCAN relaxation, 6 runs (78 to 83 atoms): 33 to 85 s each on 16 vCPUs (AMD EPYC, Intel Xeon).", "r²SCAN single point, 6 runs (78 to 83 atoms): 7 to 16 s each on 16 vCPUs (AMD EPYC, Intel Xeon).", "HSE06 single point, 6 runs (78 to 83 atoms): 19 to 49 s each on 16 vCPUs (AMD EPYC, Intel Xeon)."]}